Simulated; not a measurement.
{"subject": "a clean grain boundary", "material": "Si (diamond)", "boundary": "Σ17 (530)[001] symmetric tilt boundary", "method": "Plane-wave PAW DFT in our DFT code, at 0 K, without vibrations or spin–orbit coupling. The cell is a periodic bicrystal of 128 atoms, with two equivalent boundaries about 15 Å apart. r²SCAN relaxed its atoms (to 0.01 eV/Å, from a shaken start in place of the program's test for saddles) and its third vector, with the other two held at r²SCAN's bulk lattice. The boundary's energy is the bicrystal's excess over the perfect crystal, on the same k-points in the plane. The work of separation is the energy to part one boundary into two faces in the same repeat, so it has no plastic work and no larger reconstruction. The faces are as the cut leaves them, and may keep part of the boundary. r²SCAN relaxed the faces on a coarser mesh, and their energy is on the bicrystal's. The values in HSE06 and PBEsol are single points on r²SCAN's structures, scaled evenly to each method's own bulk volume. The bicrystal's mesh has 6 k-points (4 in HSE06), a Gaussian smearing of 0.01 eV is extrapolated to none, and the smooth cutoff's middle is 450 eV in r²SCAN, 300 eV in HSE06 and 450 eV in PBEsol. The search for lower electronic states was on for these energies.", "search": "Potentials only proposed the structures. 2,014 trials, many with annealing, varied the grains' slide and the boundary's number of atoms, in one coincidence cell alone. Most ran on Tersoff's and Kumagai's potentials for silicon, scaled to this lattice, and the learned potential PET-MAD ranked the best. The first two searches, which were independent, ended on the same energy. r²SCAN relaxed 3 candidates, and this is the lowest that ended soundly, or the simplest within 0.003 J/m² plus 0.7% of it. The cut is the weakest that the potential found among 103 flat and wavy ones, with the two weakest compared in r²SCAN.", "lab_check": "Our energies of semiconductors' boundaries have no lab check, as we found no usable measurement in Si or Ge.", "our_tests": "These are of samples from all our crystals. Of 62 boundaries searched again, about three times as long and from other seeds, 4 fell by 3 to 5% in energy and no other by over 1%. In 30, grains 1.7 times as thick changed the energy by 1.3% on average (at most 6.5%), and the excess volume by 0.03 Å (10% of its mean). Relaxing 13 again, with no symmetry and the program's own tolerances and test for saddles, left 12 within 0.5%, while one grain of the other transformed. On six, VASP's r²SCAN was within 3% of our DFT code's in the work of separation, and in the energy within 4%, or 0.003 J/m² for a twin of 0.02.", "doubts": ["Its work of separation is an upper bound, as a larger repeat or a further search may find a weaker cut."], "geometry": {"relation": "The upper grain is the lower one turned by 180° about the boundary's normal.", "disorientation_deg": 28.1, "lower_grain's_directions": {"x": "[001]", "y": "[3-50]"}, "r²SCAN_lattice_constants_A": [5.444, 5.444, 5.444], "in_series": ["symmetric tilt about [001], at 61.9° (the tilt angle, which is 0° on (100))"]}, "boundary_energy_J_m2": {"r²SCAN": 0.644, "HSE06": 0.638, "PBEsol": 0.538}, "work_of_separation_J_m2": {"r²SCAN": 2.62, "HSE06": 2.66, "PBEsol": 2.55}, "agreement": "The methods agree on the sign of the boundary's energy, and span 16% of r²SCAN's value. The methods agree on the sign of the work of separation, and span 4% of r²SCAN's value.", "r²SCAN_plain_faces": {"about": "r²SCAN relaxed the perfect crystal's slab, 14 Å thick or more and in its smallest repeat, at the flat cut on this plane that the potential found weakest. Where the grains' planes differ, it's the mean of their two slabs. The work to those faces is the work of that cleaving less the boundary's energy.", "work_of_cleaving_the_perfect_crystal_J_m2": 3.26, "work_of_separation_to_those_faces_J_m2": 2.62}, "r²SCAN_form": {"about": "A bond joins atoms within 2.95 Å. An atom is disturbed if its nearest shells, of twelve or more atoms, lie, as a root mean square, over a tenth of the shortest bond from their places in either grain. A hole's radius is the distance from its middle to the nearest nucleus. Counts are for one boundary.", "excess_volume_A3_per_A2": 0.01, "repeat_in_coincidence_cells": 1, "repeat's_area_A2": 86.4, "the_boundary's_plane_is": "a glide plane", "disturbed_atoms_per_nm2": 34.7, "net_bonds_missing_per_nm2": 0.0, "bonds_cut_in_separation_per_nm2": 11.6, "shortest_distances_A": {"bicrystal": {"Si–Si": 2.3}, "bulk": {"Si–Si": 2.36}}, "roomiest_hole's_radius_A": {"bicrystal": 2.5, "bulk": 2.36}}, "r²SCAN_sites": {"about": "The 12 most disturbed of the boundary's unlike sites, and then the bulk's.", "columns": ["element", "height_over_the_boundary_A", "in_each_repeat", "bonds", "shortest_bond_A", "mean_bond_A", "voronoi_volume_A3"], "rows": [["Si", 0.0, 2, 4, 2.31, 2.35, 19.9], ["Si", 0.75, 4, 4, 2.31, 2.34, 19.7], ["Si", 0.97, 4, 4, 2.31, 2.35, 19.9], ["Si", 1.14, 4, 4, 2.35, 2.41, 22.1], ["Si", 1.88, 4, 4, 2.31, 2.35, 20.3], ["Si", 2.53, 4, 4, 2.3, 2.34, 19.2], ["Si", 3.14, 4, 4, 2.33, 2.37, 20.3], ["Si", 3.69, 4, 4, 2.36, 2.37, 20.6], ["Si", 2.81, 4, 4, 2.33, 2.36, 20.0], ["Si", 4.35, 4, 4, 2.3, 2.34, 19.8], ["Si", 5.05, 4, 4, 2.35, 2.37, 20.4], ["Si", 4.69, 4, 4, 2.34, 2.35, 20.0], ["Si", "bulk", null, 4, 2.36, 2.36, 20.2]]}, "band_edges_eV": {"about": "The bicrystal's levels are of its sampled k-points alone, which can miss their extremes by tenths of an eV, and a level within about 0.05 eV of an edge can't be told from it. The grains' edges are the perfect crystal's, aligned by the potentials at the atoms in their middles, and where the grains differ, the edge nearer to midgap is taken, and their offset alone narrows the cell's gap. A level beyond its edge, or a gap wider than the crystal's, comes from that sampling or the thin grains, and means only that no level was found in the gap there.", "r²SCAN": {"gap": 0.81, "the_perfect_crystal's_gap": 0.8, "highest_filled_level_over_the_valence_edge": -0.03, "lowest_empty_level_over_the_conduction_edge": -0.02}, "HSE06": {"gap": 1.17, "the_perfect_crystal's_gap": 1.14, "highest_filled_level_over_the_valence_edge": -0.03, "lowest_empty_level_over_the_conduction_edge": 0.0}, "PBEsol": {"gap": 0.54, "the_perfect_crystal's_gap": 0.5, "highest_filled_level_over_the_valence_edge": -0.03, "lowest_empty_level_over_the_conduction_edge": 0.01}}, "r²SCAN_other_forms": [{"repeat_in_coincidence_cells": 1, "boundary_energy_J_m2": 0.667, "excess_volume_A3_per_A2": 0.0}, {"repeat_in_coincidence_cells": 1, "boundary_energy_J_m2": 0.674, "excess_volume_A3_per_A2": 0.02}], "r²SCAN_structure": {"about": "The relaxed bicrystal, in Cartesian Å. One boundary lies at z = 14.95, and the other at about 0.", "cell": [[5.444, 0.0, 0.0], [0.0, 15.873, 0.0], [0.0, 0.0, 29.901]], "atoms": ["Si 2.72 2.39 0.00", "Si 2.72 10.32 0.00", "Si 0.88 3.72 0.75", "Si 4.56 11.66 0.75", "Si 2.06 5.70 0.97", "Si 3.39 13.64 0.97", "Si 0.55 7.50 1.14", "Si 4.90 15.43 1.14", "Si 3.60 1.39 1.88", "Si 1.84 9.32 1.88", "Si 4.89 3.25 2.53", "Si 0.56 11.18 2.53", "Si 2.01 13.07 2.81", "Si 3.43 5.13 2.81", "Si 4.75 7.03 3.14", "Si 0.69 14.96 3.14", "Si 3.35 8.85 3.69", "Si 2.10 0.92 3.69", "Si 4.68 10.71 4.35", "Si 0.77 2.77 4.35", "Si 3.37 12.62 4.69", "Si 2.08 4.69 4.69", "Si 0.68 6.56 5.05", "Si 4.77 14.50 5.05", "Si 3.41 0.46 5.60", "Si 2.04 8.40 5.60", "Si 0.67 10.24 6.15", "Si 4.77 2.30 6.15", "Si 3.43 4.21 6.55", "Si 2.02 12.14 6.55", "Si 4.77 6.10 6.94", "Si 0.67 14.03 6.94", "Si 2.05 0.00 7.48", "Si 3.40 7.94 7.48", "Si 4.77 9.78 8.01", "Si 0.67 1.84 8.01", "Si 2.02 3.73 8.40", "Si 3.43 11.66 8.40", "Si 4.77 13.57 8.80", "Si 0.67 5.63 8.80", "Si 2.04 7.48 9.35", "Si 3.41 15.41 9.35", "Si 0.68 9.31 9.90", "Si 4.77 1.38 9.90", "Si 2.08 11.19 10.26", "Si 3.37 3.25 10.26", "Si 4.68 5.16 10.60", "Si 0.77 13.10 10.60", "Si 2.10 14.95 11.26", "Si 3.35 7.02 11.26", "Si 0.69 0.91 11.81", "Si 4.75 8.84 11.81", "Si 2.01 2.81 12.14", "Si 3.43 10.74 12.14", "Si 0.56 4.69 12.42", "Si 4.89 12.63 12.42", "Si 3.60 14.49 13.07", "Si 1.84 6.55 13.07", "Si 4.90 0.44 13.81", "Si 0.55 8.38 13.81", "Si 3.39 2.24 13.98", "Si 2.06 10.17 13.98", "Si 4.56 4.21 14.20", "Si 0.88 12.15 14.20", "Si 2.72 13.49 14.95", "Si 2.72 5.55 14.95", "Si 4.56 12.15 15.70", "Si 0.88 4.21 15.70", "Si 3.39 10.17 15.92", "Si 2.06 2.24 15.92", "Si 4.90 8.38 16.09", "Si 0.55 0.44 16.09", "Si 1.84 14.49 16.83", "Si 3.60 6.55 16.83", "Si 0.56 12.63 17.48", "Si 4.89 4.69 17.48", "Si 3.43 2.81 17.76", "Si 2.01 10.74 17.76", "Si 0.69 8.84 18.09", "Si 4.75 0.91 18.09", "Si 2.10 7.02 18.64", "Si 3.35 14.95 18.64", "Si 0.77 5.16 19.30", "Si 4.68 13.10 19.30", "Si 2.08 3.25 19.64", "Si 3.37 11.19 19.64", "Si 4.77 9.31 20.00", "Si 0.68 1.38 20.00", "Si 2.04 15.41 20.55", "Si 3.41 7.48 20.55", "Si 4.77 5.63 21.10", "Si 0.67 13.57 21.10", "Si 2.02 11.66 21.51", "Si 3.43 3.73 21.51", "Si 0.67 9.78 21.89", "Si 4.77 1.84 21.89", "Si 3.40 0.00 22.43", "Si 2.05 7.94 22.43", "Si 0.67 6.10 22.97", "Si 4.77 14.03 22.97", "Si 3.43 12.14 23.35", "Si 2.02 4.21 23.35", "Si 0.67 2.30 23.75", "Si 4.77 10.24 23.75", "Si 3.41 8.40 24.31", "Si 2.04 0.46 24.31", "Si 4.77 6.56 24.85", "Si 0.68 14.50 24.85", "Si 3.37 4.69 25.21", "Si 2.08 12.62 25.21", "Si 0.77 10.71 25.55", "Si 4.68 2.77 25.55", "Si 3.35 0.92 26.21", "Si 2.10 8.85 26.21", "Si 4.75 14.96 26.76", "Si 0.69 7.03 26.76", "Si 3.43 13.07 27.09", "Si 2.01 5.13 27.09", "Si 4.89 11.18 27.37", "Si 0.56 3.25 27.37", "Si 1.84 1.39 28.02", "Si 3.60 9.32 28.02", "Si 0.55 15.43 28.76", "Si 4.90 7.50 28.76", "Si 2.06 13.64 28.93", "Si 3.39 5.70 28.93", "Si 0.88 11.66 29.15", "Si 4.56 3.72 29.15"]}, "notes_on_the_results": {"doubts": ["In r²SCAN, HSE06 and PBEsol the cleaved cell is spin-polarised."]}, "run_times": ["search for the boundary's low forms, on Tersoff's potential for silicon (in LAMMPS) and the learned potential PET-MAD: 1,083 s on 16 vCPUs (AMD EPYC).", "search for the boundary's low forms, on Kumagai's potential for silicon (in LAMMPS) and the learned potential PET-MAD: 484 s on 16 vCPUs (Intel Xeon).", "r²SCAN relaxation of the bulk, in our DFT code (2 atoms): 4 s on 16 vCPUs (AMD EPYC).", "r²SCAN relaxation of one form of the boundary, with single points of it and of the perfect crystal, in our DFT code, 3 runs (128 to 132 atoms): 123 to 180 s each on 16 vCPUs (AMD EPYC 9755, Intel Xeon).", "r²SCAN single points of the bicrystal and the perfect crystal, in our DFT code, 3 runs (128 to 132 atoms): 237 to 357 s each on 16 vCPUs (AMD EPYC 9755, Intel Xeon).", "search for the weakest cut, on the learned potential PET-MAD (128 atoms): 94 s on 16 vCPUs (AMD EPYC).", "r²SCAN relaxation and single point of the cleaved cell, in our DFT code, 3 runs (60 to 128 atoms): 285 to 1,592 s each on 16 vCPUs (Intel Xeon).", "HSE06 relaxation of the bulk, in our DFT code (2 atoms): 17 s on 16 vCPUs (AMD EPYC).", "HSE06 single points of the bicrystal and the perfect crystal, in our DFT code (128 atoms): 26 s on one H100.", "HSE06 single point of the cleaved cell, in our DFT code (128 atoms): 34 s on one H100.", "PBEsol relaxation of the bulk, in our DFT code (2 atoms): 4 s on 16 vCPUs (AMD EPYC).", "PBEsol single points of the bicrystal and the perfect crystal, in our DFT code (128 atoms): 193 s on 16 vCPUs (Intel Xeon).", "PBEsol single point of the cleaved cell, in our DFT code (128 atoms): 250 s on 16 vCPUs (Intel Xeon).", "search for the perfect crystal's weakest flat cut, on the learned potential PET-MAD (60 atoms): 29 s on 8 vCPUs (AMD EPYC)."]}